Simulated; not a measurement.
{"formula": "AcCrOSe2", "space_group": "C2/m", "property": "band gap", "method": {"name": "HSE06, without phonons or spin–orbit coupling", "program": "dft", "known_error": "In our tests on 44 magnetic insulators of 3d metals, HSE06 missed the measured gap, mostly an edge of absorption, by 0.7 eV on average, and was usually too wide."}, "notes": ["Whether the gap is direct is judged in the zone of the magnetic cell, which is twice as large as the crystal's primitive cell and folds its bands.", "HSE06 can hold up moments and open a false gap in a compound that is really a metal, as many with one d electron or a mixed valence are.", "HSE06 with spin–orbit coupling isn't set up here for magnets.", "Spin–orbit coupling, which is left out, may change this gap.", "The remaining notes are on the crystal's structure and ground state.", "r²SCAN can give a metal moments that are too large, or that the real one lacks, and can choose the wrong order."], "caution": "The crystal's structure or ground state is in some doubt; see the notes after the results.", "values": {"band_gap_eV": 0.2, "gap_type": "indirect", "least_direct_gap_eV": 0.94, "band_gap_with_spin_orbit_eV": null}, "structure": {"cell": {"a": 12.062, "b": 3.965, "c": 8.494, "beta": 90.6}, "sites": [["Cr", "2a", 0, 0, 0], ["Cr", "2d", 0, 0.5, 0.5], ["Ac", "4i", 0.2286, 0, 0.699], ["O", "4i", 0.3391, 0, 0.4459], ["Se", "4i", 0.0429, 0, 0.3037], ["Se", "4i", 0.3662, 0, 0.0274]], "relaxed_in": "r²SCAN", "starting_structure": "a guess, made by putting other elements into another crystal's structure, and relaxing or resizing it with learned potentials"}, "ground_state": {"method": "r²SCAN", "program": "dft", "energy_above_hull_meV_per_atom": 0, "band_gap_eV": 0.0, "band_gap_with_spin_orbit_eV": 0.0, "magnetic_order": "antiferromagnetic", "kind_of_order_is_decided_in_this_method": false}, "notes_on_the_results": {"notes": ["The remaining notes are on the crystal's structure and ground state.", "The magnetic order is undecided, since the lowest states are too close to rank with confidence.", "The ground state's bands, in r²SCAN, touch or overlap only slightly, and that functional can close a real gap."]}, "run_times": {"this_property": ["HSE06 single point with band energies, 3 runs (20 atoms, 12 k-points, spin-polarised): from 63 s (bands at 2 k-points) to 90 s (bands at 5 k-points) on 32 vCPUs (Intel Xeon), summing to 4.0 min.", "PBEsol+U single point, 6 runs (20 atoms, 6 k-points, spin-polarised): 15 to 52 s each on 4 vCPUs (Intel Xeon), summing to 3.0 min.", "PBEsol+U search for the lowest filling of the orbitals (20 atoms, 6 k-points, spin-polarised, light settings): 33 s on 4 vCPUs (Intel Xeon).", "Together these used 2.4 vCPU-hours."]}}